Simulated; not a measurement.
{"solid": "V2O5", "about": "A crystal that was calculated as a possible film or rival in conductors' atomic layer deposition. It may be unstable, or no solid at these temperatures. It was relaxed from 3 structures of databases, of which the lowest goes on, with no shaking. No other forms were searched, so this needn't be the lowest or the usual one.", "method": "Plane-wave PAW DFT, with no Hubbard U or spin–orbit coupling. rev-vdW-DF2 made the structures, and the other functionals are single points on those. Each energy had a search for lower electronic states, and is extrapolated to no smearing. optB88-vdW is close kin to rev-vdW-DF2, so their agreement shows little, and RPBE has no dispersion, which leaves layered and molecular crystals strained or unbound. Every functional's thermal terms come from rev-vdW-DF2's harmonic phonons (by phonopy), at a fixed volume, with no electronic, magnetic or configurational entropy. Melting, sublimation and other changes of phase are ignored.", "lab_check": "This sort of solid hasn't been checked against measurements here.", "formation_in_eV_an_atom": {"from": "solid V and O₂ as an ideal gas at 1 bar", "static_energy": {"rev-vdW-DF2": -2.393, "r²SCAN+rVV10": -2.494, "optB88-vdW": -2.481, "RPBE": -2.154}, "agreement_on_that": "The methods agree on the sign, and range over 0.34 eV an atom, or 14% of their mean.", "enthalpy_at_298_K": {"rev-vdW-DF2": -2.376, "r²SCAN+rVV10": -2.477, "optB88-vdW": -2.464, "RPBE": -2.137}, "free_energy_at_200_°C": {"rev-vdW-DF2": -2.067, "r²SCAN+rVV10": -2.168, "optB88-vdW": -2.155, "RPBE": -1.828}, "free_energy_at_300_°C": {"rev-vdW-DF2": -2.003, "r²SCAN+rVV10": -2.104, "optB88-vdW": -2.091, "RPBE": -1.764}, "free_energy_at_400_°C": {"rev-vdW-DF2": -1.939, "r²SCAN+rVV10": -2.04, "optB88-vdW": -2.028, "RPBE": -1.701}}, "in_rev-vdW-DF2": {"space_group": "Pmmn (59)", "volume_in_Å³_an_atom": 12.85, "shortest_distances_in_Å": {"O–O": 2.383, "O–V": 1.587, "V–V": 3.118}, "structure": {"cell": {"a_Å": 3.546, "b_Å": 11.613, "c_Å": 4.37, "alpha": 90.0, "beta": 90.0, "gamma": 90.0}, "fractional_positions": "V 0.0000 0.1480 0.8879; V 0.5000 0.3520 0.1121; V 0.5000 0.6480 0.1121; V 0.0000 0.8520 0.8879; O 0.0000 0.0000 0.9954; O 0.0000 0.1455 0.5248; O 0.5000 0.1814 0.9962; O 0.0000 0.3186 0.0038; O 0.5000 0.3545 0.4752; O 0.5000 0.5000 0.0046; O 0.5000 0.6455 0.4752; O 0.0000 0.6814 0.0038; O 0.5000 0.8186 0.9962; O 0.0000 0.8545 0.5248"}, "other_forms": [{"space_group": "Pnma (62)", "higher_by_eV_an_atom": 0.003}, {"space_group": "P2_1/m (11)", "higher_by_eV_an_atom": 0.005}], "phonons": {"atoms_in_the_supercell": 56, "highest_in_cm⁻¹_with_no_LO–TO_splitting": 1050, "zero_point_energy_in_eV_an_atom": 0.076, "entropy_at_298_K_in_J/K_a_mole_of_formula_units": 133.3}}, "Kohn–Sham_gap_in_eV_on_the_k-mesh,_which_can_miss_the_band_edges_or_a_crossing": {"rev-vdW-DF2": 1.79, "r²SCAN+rVV10": 2.12, "optB88-vdW": 1.79, "RPBE": 1.85}, "doubts": ["Some of these results are doubtful; see the notes after them."], "notes_on_the_results": {"doubts": ["0.4% of its modes are imaginary, down to 99i cm⁻¹, so either this structure would distort or the supercell or its k-mesh is too small. They count as 50 cm⁻¹, which makes its entropy doubtful."]}, "run_times": ["rev-vdW-DF2 relaxation of a crystal, 3 runs (14 to 28 atoms): 12 to 23 s each on 16 vCPUs (Intel Xeon).", "rev-vdW-DF2 single point, with a search for lower electronic states, 3 runs (14 to 28 atoms): 18 to 28 s each on 16 vCPUs (Intel Xeon).", "r²SCAN+rVV10 single point, with a search for lower electronic states (14 atoms): 109 s on 16 vCPUs (Intel Xeon).", "optB88-vdW single point, with a search for lower electronic states (14 atoms): 15 s on 16 vCPUs (AMD EPYC).", "RPBE single point, with a search for lower electronic states (14 atoms): 8 s on 16 vCPUs (AMD EPYC).", "rev-vdW-DF2 forces for phonopy's finite displacements, in the DFT code (56 atoms): 130 s on 16 vCPUs (Intel Xeon)."]}